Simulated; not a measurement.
{"formula": "Bi2CmO4Cl", "space_group": "P4/mmm", "property": "a calculation that gave no result", "of": {"calculation": "magnetocrystalline anisotropy", "settings": {"functional": "r2SCAN", "self-consistent": true}}, "method": {"name": "magnetocrystalline anisotropy, for the crystal as relaxed in r²SCAN", "program": "dft"}, "notes": ["The remaining notes are on the crystal's structure and ground state.", "Nearly all the compounds of Cm from which the hull is built are copies of like elements' compounds, so a missing competing phase is likelier than usual.", "The ground state's two gaps alone don't show whether spin–orbit coupling has inverted the bands.", "With spin–orbit coupling a gap in r²SCAN is usually too narrow, unless the bands are inverted, so it needn't be nearer the real one than the gap without.", "r²SCAN can choose the wrong magnetic order, or give one to a crystal that really has none."], "caution": "The crystal's structure or ground state is in some doubt; see the notes after the results.", "structure": {"cell": {"a": 3.912, "c": 9.087}, "sites": [["Bi", "2g", 0, 0, 0.2807], ["Cm", "1c", 0.5, 0.5, 0], ["O", "4i", 0, 0.5, 0.161], ["Cl", "1d", 0.5, 0.5, 0.5]], "relaxed_in": "r²SCAN", "starting_structure": "a guess, made by putting other elements into another crystal's structure, with its cell estimated from like compounds, by learned potentials and a fit to DFT's volumes"}, "ground_state": {"method": "r²SCAN", "program": "dft", "energy_above_hull_meV_per_atom": 0, "magnetic_order": "antiferromagnetic"}, "notes_on_the_results": {"notes": ["The anisotropy is not settled, since with spin–orbit coupling it is left with under 0.1 eV of gap. The finest k-mesh has 75 points, with 155 empty bands and a smearing of 0.05 eV.", "The remaining notes are on the crystal's structure and ground state.", "In r²SCAN, a gap as narrow as this crystal's is often half the real one, or less."]}, "run_times": {"this_calculation": ["r²SCAN single point with force-theorem magnetic anisotropy (16 atoms, 75 k-points, spin-polarised): 96 s on 4 vCPUs (Intel Xeon).", "pymatgen, Ewald sums of magnetic dipoles: 1 s on 4 vCPUs (AMD EPYC).", "r²SCAN+SOC single point, 2 runs (16 atoms, 75 k-points): 71 s to 2.2 min each on 16 vCPUs (Intel Xeon).", "Together these used 61 vCPU-minutes."]}}